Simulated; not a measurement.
{"formula": "Ca2SbAt", "space_group": "R-3m", "property": "relaxed structure and formation energy", "method": {"name": "r²SCAN+rVV10", "program": "our DFT code", "known_error": "On compounds with a large volume per atom in our tests, it missed measured formation enthalpies by 0.06 eV per atom and volumes by 1.7% on average."}, "notes": ["A learned potential took the relaxation's first steps, and DFT finished it. No distortion of lower symmetry was looked for, except any that an order of spins or orbitals brings, so the crystal may be unstable against one.", "The values with spin–orbit coupling rest on a further run, with no atom moved. All the others leave it out. In our tests on six compounds, our DFT code and VASP differed by 0.01 eV per atom on average in the coupling's effect on the formation energy.", "The hull is built from a list of measured and predicted phases of these elements, in the same method. Most of those were relaxed by a learned potential and then loosely by DFT, which in a few left the potential's cell as it was.", "Our list of phases has no other structure of this formula, so none was compared.", "Nearly all the compounds of At from which the hull is built are copies of like elements' compounds, so a missing competing phase is likelier than usual.", "Spin–orbit coupling, left out unless a result names it, is strong in At. In our r²SCAN tests it raised four astatides' formation energies by 0.2 eV per At atom, lowered KAtF₄'s by as much, and narrowed the astatides' gaps by up to 0.9 eV.", "Astatine has no stable isotope, so this crystal is radioactive.", "The gap in r²SCAN+rVV10 is typically 20 to 30% too narrow, by our tests.", "With spin–orbit coupling a gap in r²SCAN+rVV10 is usually too narrow, so it needn't be nearer the real one than the gap without."], "values": {"formation_energy_eV_per_atom": -1.382, "energy_above_hull_meV_per_atom": 6, "band_gap_eV": 1.52, "gap_is_direct": false, "least_direct_gap_eV": 1.67, "density_g_per_cm3": 4.83, "volume_Å3_per_atom": 35.38, "magnetic_order": "none", "formation_energy_with_spin_orbit_eV_per_atom": -1.324, "band_gap_with_spin_orbit_eV": 1.3, "least_direct_gap_with_spin_orbit_eV": 1.46, "dimensions_of_bonding": 3, "is_polar": false, "nearest_neighbours_Å": {"Ca–Sb": 3.09, "Ca–At": 3.51}, "neighbours": {"Ca": "3 Sb at 3.09 Å and 3 At at 3.51 Å", "Sb": "6 Ca at 3.09 Å [octahedron, angles 83 to 97°]", "At": "6 Ca at 3.51 Å [AtCa₆ octahedron, angles 83 to 97°]"}, "lowest_mixture_of_other_formulas": [{"formula": "Ca8Sb5At", "space_group": "I-4", "share_of_atoms": 0.5, "formation_energy_eV_per_atom": -1.283, "structure_is_by_analogy": true}, {"formula": "Ca3SbAt3", "space_group": "I4_132", "share_of_atoms": 0.5, "formation_energy_eV_per_atom": -1.493, "structure_is_by_analogy": true}], "energy_above_that_mixture_meV_per_atom": 6}, "structure": {"cell": {"a": 4.635, "c": 22.824}, "sites": [["Ca", "6c", 0, 0, 0.2661], ["Sb", "3a", 0, 0, 0], ["At", "3b", 0, 0, 0.5]], "relaxed_in": "r²SCAN+rVV10", "before_relaxation": {"source": "a guess, made by putting other elements into another crystal's structure, with its cell estimated from like compounds, by learned potentials and a fit to DFT's volumes", "space_group": "R-3m", "cell": {"a": 4.659, "c": 22.844}, "sites": [["Ca", "6c", 0, 0, 0.2666], ["Sb", "3a", 0, 0, 0], ["At", "3b", 0, 0, 0.5]]}}, "notes_on_the_results": {"notes": ["The formation energy is relative to fcc Ca, rhombohedral Sb and solid At₂ (a calculated form, as the solid has never been made).", "The relaxed crystal is itself among the listed phases, one built by analogy with a form of Ca₂AsI.", "No moments survive from a start with parallel spins.", "The band gap is indirect, from Γ to the zone-boundary point k = (0, 0.5, 1). The least direct gap lies at Γ. Here k is in the reciprocal axes of the conventional cell."]}, "run_times": {"relaxation_and_ground_state": ["The learned potential PET-MAD, first guess at the structure, which DFT may not use (4 atoms): 14 s on 4 vCPUs (AMD EPYC).", "Our DFT code, r²SCAN+rVV10 single point, 2 runs (4 atoms): 10 s (49 k-points) and 30 s (64 k-points, spin-polarised) on 4 vCPUs (Intel Xeon).", "Our DFT code, r²SCAN+rVV10 relaxation, 2 runs (4 atoms): 23 s (256 k-points, 2 steps) and 64 s (64 k-points, 11 steps) on 4 vCPUs (Intel Xeon).", "Our DFT code, r²SCAN+rVV10 single point with band energies, 2 runs (4 atoms, 64 k-points): 10 s (bands at 13 k-points) and 12 s (bands at 48 k-points) on 4 vCPUs (Intel Xeon).", "Our DFT code, r²SCAN+rVV10+SOC single point with band energies (4 atoms, 49 k-points, bands at 8 k-points): 42 s on 4 vCPUs (Intel Xeon).", "Our DFT code, r²SCAN+rVV10+SOC single point with band energies (4 atoms, 49 k-points, with a search for the band edges over many further k-points): 79 s on 16 vCPUs (Intel Xeon).", "Together these used 35 vCPU-minutes."]}}